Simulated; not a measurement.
{"series": "Wet etching by HF₂⁻, with 3 further water molecules: Ga(OH)₂(H₂O) bound to a metal through O", "what_changes": "the group that leaves", "about": "These values are gathered from the members' own records, and the series may have further members that aren't given here. A pair of members is compared in the methods that have both. The methods disagree on it if two put it in opposite orders, each by more than any stated margin, and it's otherwise too close to tell if one is within that margin. Signs are counted likewise. A percentage is null where the mean size is within the margin. Agreement between methods doesn't show that they're right.", "quantities": [{"quantity": "the free-energy barrier at 25 °C, in kJ/mol, as the largest rise from the separate reactants, their complex or an intermediate", "methods_and_checks": ["Each cluster is a free molecule, whose name gives the bond that breaks after a dash, or as atoms 1 and 2 of its SMILES, and one step's rate isn't a film's etch rate. The functionals' values are def2-TZVPD single points by PySCF 2.15.1, in SMD water unless another continuum is named, on B3LYP-D4's structures, which a learned potential proposed, and with B3LYP-D4's vibrations. Any CCSD(T) is Psi4 1.11's DLPNO, with MP2's correction to the basis limit and ωB97M-V's solvation. The separate reactants are the cluster alone, and the etchant with its waters, each at 1 mol/L but for water, which is pure. Every method's barrier is along the path whose top is the lowest found by ωB97M-V, though it may start from a minimum beside that path, and every method's highest free energy is on that same path, which needn't be the lowest by the other methods. These calculations missed their check against measurements. ωB97M-V's barriers are 13 kJ/mol (17%) off on average for molecules in water, and order 49 of 53 clearly different pairs rightly, but its differences are about as far off as the measured ones are large. Against films' etch rates it's 27 kJ/mol (30%) off for Si, Ge and their compounds, and 44 (54%) too low for metals' oxides. It orders only 24 of 35 clear pairs of films rightly, and wrongly makes nitride faster than silica in dilute HF, and Ge slower than Si in H₂O₂.", "A metal starts with at most four neighbours here, fewer than it has in many solids, and so may react far more easily than its film. Its levels include its uptake of water, which is taken to be fast, so they aren't like for like with a nonmetal's. It can take up only the case's own few waters, which it shares with any second metal, so it may still have too few."], "members": [{"member": "Ga(OH)₂(H₂O)–OIn(OH)₂(H₂O)", "note": "Binding first. The cluster's form has OH(Ga) and OH(Ga)(In) in place of the named form's O(Ga)(In) and OH₂(Ga), since none was found that is clearly lower by ωB97M-V. Its record lists a doubt.", "ωB97M-V": 37.5, "PBE0-D3(BJ)": 23.9, "r²SCAN-D4": 39.4, "LC-ωPBE-D3(BJ)": 29.8, "ωB97M-V in C-PCM": 32.4}, {"member": "Ga(OH)₂(H₂O)–OGa(OH)₂(H₂O)", "note": "Binding first. The cluster's form has OH(Ga) and OH(Ga)(Ga) in place of the named form's O(Ga)(Ga) and OH₂(Ga), since none was found that is clearly lower by ωB97M-V.", "ωB97M-V": 20.6, "PBE0-D3(BJ)": 18.4, "r²SCAN-D4": 22.0, "LC-ωPBE-D3(BJ)": 26.2, "ωB97M-V in C-PCM": 20.3}, {"member": "Ga(OH)₂(H₂O)–OZn(OH)(H₂O)₂", "note": "Binding first. The cluster's form has OH(Ga) and OH(Ga)(Zn) in place of the named form's O(Ga)(Zn) and OH₂(Ga), since none was found that is clearly lower by ωB97M-V.", "ωB97M-V": 28.2, "PBE0-D3(BJ)": 25.1, "r²SCAN-D4": 29.8}, {"member": "Ga(OH)₂(H₂O)–OSn(OH)₃", "note": "Binding first.", "ωB97M-V": 36.4, "PBE0-D3(BJ)": 27.4, "r²SCAN-D4": 38.7, "LC-ωPBE-D3(BJ)": 34.5, "ωB97M-V in C-PCM": 39.1}]}, {"quantity": "the path's highest free energy above the separate reactants at 25 °C, in kJ/mol", "methods_and_checks": ["Each cluster is a free molecule, whose name gives the bond that breaks after a dash, or as atoms 1 and 2 of its SMILES, and one step's rate isn't a film's etch rate. The functionals' values are def2-TZVPD single points by PySCF 2.15.1, in SMD water unless another continuum is named, on B3LYP-D4's structures, which a learned potential proposed, and with B3LYP-D4's vibrations. Any CCSD(T) is Psi4 1.11's DLPNO, with MP2's correction to the basis limit and ωB97M-V's solvation. The separate reactants are the cluster alone, and the etchant with its waters, each at 1 mol/L but for water, which is pure. Every method's barrier is along the path whose top is the lowest found by ωB97M-V, though it may start from a minimum beside that path, and every method's highest free energy is on that same path, which needn't be the lowest by the other methods. These calculations missed their check against measurements. ωB97M-V's barriers are 13 kJ/mol (17%) off on average for molecules in water, and order 49 of 53 clearly different pairs rightly, but its differences are about as far off as the measured ones are large. Against films' etch rates it's 27 kJ/mol (30%) off for Si, Ge and their compounds, and 44 (54%) too low for metals' oxides. It orders only 24 of 35 clear pairs of films rightly, and wrongly makes nitride faster than silica in dilute HF, and Ge slower than Si in H₂O₂.", "A metal starts with at most four neighbours here, fewer than it has in many solids, and so may react far more easily than its film. Its levels include its uptake of water, which is taken to be fast, so they aren't like for like with a nonmetal's. It can take up only the case's own few waters, which it shares with any second metal, so it may still have too few."], "members": [{"member": "Ga(OH)₂(H₂O)–OIn(OH)₂(H₂O)", "ωB97M-V": -25.3, "PBE0-D3(BJ)": -16.6, "r²SCAN-D4": -36.8, "LC-ωPBE-D3(BJ)": -16.4, "ωB97M-V in C-PCM": -49.8}, {"member": "Ga(OH)₂(H₂O)–OGa(OH)₂(H₂O)", "ωB97M-V": 14.3, "PBE0-D3(BJ)": 18.4, "r²SCAN-D4": -1.9, "LC-ωPBE-D3(BJ)": 26.2, "ωB97M-V in C-PCM": -4.5}, {"member": "Ga(OH)₂(H₂O)–OZn(OH)(H₂O)₂", "ωB97M-V": 14.7, "PBE0-D3(BJ)": 12.3, "r²SCAN-D4": 0.4, "LC-ωPBE-D3(BJ)": 20.2, "ωB97M-V in C-PCM": -0.4}, {"member": "Ga(OH)₂(H₂O)–OSn(OH)₃", "ωB97M-V": -47.7, "PBE0-D3(BJ)": -37.7, "r²SCAN-D4": -68.1, "LC-ωPBE-D3(BJ)": -39.9, "ωB97M-V in C-PCM": -64.0}], "agreement": {"margin": 4.0, "all methods": {"on_each_member's_sign": {"agree": 2, "disagree": 1, "too_close_to_tell": 1}, "on_each_pair's_order": {"agree": 5, "disagree": 1}}, "PBE0-D3(BJ) against ωB97M-V": {"on_each_member's_sign": {"agree": 4, "disagree": 0}, "on_each_pair's_order": {"agree": 5, "disagree": 0, "too_close_to_tell": 1}, "mean_difference": 5.1, "mean_absolute_difference_in_changes_between_members_as_percent_of_their_mean_size": 18.4}, "r²SCAN-D4 against ωB97M-V": {"on_each_member's_sign": {"agree": 2, "disagree": 0, "too_close_to_tell": 2}, "on_each_pair's_order": {"agree": 5, "disagree": 0, "too_close_to_tell": 1}, "mean_difference": -15.6, "mean_absolute_difference_as_percent_of_the_mean_size": 61.2, "mean_absolute_difference_in_changes_between_members_as_percent_of_their_mean_size": 12.6}, "LC-ωPBE-D3(BJ) against ωB97M-V": {"on_each_member's_sign": {"agree": 4, "disagree": 0}, "on_each_pair's_order": {"agree": 5, "disagree": 0, "too_close_to_tell": 1}, "mean_difference": 8.53, "mean_absolute_difference_as_percent_of_the_mean_size": 33.4, "mean_absolute_difference_in_changes_between_members_as_percent_of_their_mean_size": 9.0}, "ωB97M-V in C-PCM against ωB97M-V": {"on_each_member's_sign": {"agree": 2, "disagree": 1, "too_close_to_tell": 1}, "on_each_pair's_order": {"agree": 5, "disagree": 0, "too_close_to_tell": 1}, "mean_difference": -18.7, "mean_absolute_difference_as_percent_of_the_mean_size": 73.2, "mean_absolute_difference_in_changes_between_members_as_percent_of_their_mean_size": 13.5}}}]}